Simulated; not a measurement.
{"material": "Cmc2₁ Cs₂Se₃(010) on F-43m GaAs(100)", "family": "junctions of semiconductors and insulators", "design": {"substrate": "GaAs", "film": "Cs2Se3", "fit": 1}, "method": "One abrupt interface between two stoichiometric slabs in vacuum, at 0 K, with the film strained to the substrate. Indices are on the axes of each space group's standard setting. Each crystal was relaxed beforehand in r²SCAN+rVV10 in VASP. The learned potential PET-MAD ranked its faces and endings, and with D3 chose the arrangement, and but for magnetic metals and some other magnets set the film's thinning and inner displacements and each slab's far face, which DFT holds as they are. r²SCAN+rVV10 in our DFT code (PAW, 480 eV, dipole correction) relaxed up to 6 Å on each side of the interface, and the same atoms of each slab alone, for up to three pairs of endings. The values are those of the pair with the highest work of separation less the cost of its two cuts, which is the potential's less what the bare slabs gain in DFT. Band edges are those of the unstrained bulk crystals in HSE06, plus any spin–orbit shift from r²SCAN in VASP, lined up by the atoms' potentials in each slab's middle, and followed to the interface along any field there.", "check_against_measurements": {"summary": "The valence offsets were compared with published measurements on 103 pairs, whatever face was measured, and the conduction offsets on 40, many of them derived from measured gaps. They were 0.91 and 0.93 eV off (root mean square). Half of the valence offsets were within 0.38 eV, but 19 missed by over 1 eV, and the worst by 3.9 eV. Sorted afterwards, those with a face that is said to be made neutral by a partly filled plane, or with a warning of a field, did no better than predicting no change, and those with a gap of over 6 eV were about 1.2 eV off. The work and the dipole are unchecked. About a fifth of the library was added after this comparison: most of its magnets, ordered alloys and semimetals, every crystal of over 24 atoms, and those with Pr, Nd or a noble gas.", "properties": {"valence offset": {"bar": "missed, with a mean error in a change of 0.92 eV, against a bar of 0.35 and 1.76 for predicting no change", "least_change_taken_as_resolved": "0.95 eV"}, "conduction offset": {"bar": "missed, with a mean error in a change of 0.70 eV, against a bar of 0.35 and 1.42 for predicting no change", "least_change_taken_as_resolved": "0.95 eV"}}}, "known_limit": "Our DFT code often warns that a k-mesh, which is shifted off Γ, lacks the crystal's symmetry. For 107 bulk crystals with that warning, the HSE06 gaps were within 0.1 eV of VASP's. Its effect on the slabs is untested.", "warnings": ["Nothing tests how far the two crystals would react in time, or whether this interface could be grown. Other faces, endings or oxygen contents can give very different values."], "caution": "Some of these results are doubtful; see the notes after them.", "substrate": {"formula": "GaAs", "space_group": "F-43m", "lattice_lengths_A": [5.65, 5.65, 5.65], "face": "(100)", "cells_in_the_ending": 2, "outer_planes_before_relaxing": "Ga, As₂ at 1.4 Å, Ga₂ at 2.8 Å", "on_the_relaxed_bare_face": "each element's outermost atom lies at a depth of 0.0 Å for Ga and 0.1 Å for As", "hse06_gap_eV": 1.31, "r2scan_rvv10_gap_without_spin_orbit_coupling_eV": 1.02, "spin_orbit_coupling_included": true, "bare_ionisation_energy_eV": 4.86, "bare_electron_affinity_eV": 3.56}, "film": {"formula": "Cs2Se3", "space_group": "Cmc2_1", "lattice_lengths_A": [7.955, 11.486, 8.168], "face": "(010)", "cells_in_the_ending": 1, "outer_planes_before_relaxing": "Cs₂, Se₂ at 1.1 Å, Se at 1.6 Å, Se at 2.4 Å", "on_the_relaxed_bare_face": "each element's outermost atom lies at a depth of 0.0 Å for Cs and 0.9 Å for Se", "note": "The lattice lengths are the unstrained crystal's, and the bare levels the strained film's.", "hse06_gap_eV": 1.64, "r2scan_rvv10_gap_without_spin_orbit_coupling_eV": 1.02, "spin_orbit_coupling_included": true, "bare_ionisation_energy_eV": 3.46, "bare_electron_affinity_eV": 1.82}, "fit": "1 cell of Cs₂Se₃(010) on 4 of GaAs(100), with [001] along [01-1], in 63.8 Å² and 104 atoms; the film is strained by +0.4% and −2.2% in the plane and +0.6% along its normal", "values": {"valence_offset_eV": -0.84, "conduction_offset_eV": -0.51, "work_of_separation_J_per_m2": 0.51, "shortest_distance_across_A": 2.44, "interface_dipole_eV": -2.24, "alignment": "staggered (type II), with the lower conduction edge in Cs₂Se₃ and the higher valence edge in GaAs"}, "standard_errors": {}, "definitions": {"valence_offset_eV": "The film's valence edge less the substrate's.", "conduction_offset_eV": "The film's conduction edge less the substrate's.", "work_of_separation_J_per_m2": "The energy to part the interface into two relaxed slabs, with the film still strained.", "shortest_distance_across_A": "The shortest distance between an atom of the substrate and one of the film.", "interface_dipole_eV": "How far joining raises the film's levels against the substrate's, from where a common vacuum level puts them."}, "search": ["the learned potential PET-MAD, with D3's dispersion, relaxed 32 placings of 2 pairs of endings, and has a work of separation of 0.52 J/m² for this one", "GaAs(100) is made neutral by a partly filled outer plane, and ends, before relaxing and in 2 cells of its face, in Ga, As₂ at 1.4 Å, Ga₂ at 2.8 Å", "Cs₂Se₃ ends, before relaxing and in one cell of its face, in Cs₂, Se₂ at 1.1 Å, Se at 1.6 Å, Se at 2.4 Å"], "other_endings": ["in the same DFT with GaAs ending in As, Ga₂ at 1.4 Å, As₂ at 2.8 Å, which ranks 0.48 J/m² behind: valence offset +0.15 eV, conduction offset +0.48 eV, dipole −2.37 eV and work of separation 0.40 J/m², with a bare ionisation energy of 5.98 eV for GaAs and Se–As nearest across (its joined cell's furthest atom, of Ga, moved 0.64 Å; less sure, for states deep in a bare slab's gap)"], "bonding": "shortest distance across 2.44 Å (Se–Ga, the film's atom first); contacts within 1.17 times their covalent radii and 0.7 Å of both atoms' shortest: Se–Ga 1.6 per nm² at 2.44 Å, Cs–As 7.8 per nm² at 3.55–4.24 Å, Cs–Ga 1.6 per nm² at 3.78 Å", "structure": {"cell_A": [[0.0, 7.99, 0.0], [-7.99, 0.0, 0.0], [0.0, 0.0, 57.6]], "symbols": "Ga As As Ga Ga As As Ga Ga As As Ga Ga As As Ga Ga As As Ga Ga As As Ga Ga As As Ga Ga As As Ga Ga As As Ga Ga As As Ga Ga As As Ga Ga As As Ga Ga As As Ga Ga As As Ga Ga As As Ga Ga As As Ga Cs Cs Se Se Se Se Se Se Cs Cs Cs Cs Se Se Se Se Se Se Cs Cs Cs Cs Se Se Se Se Se Se Cs Cs Cs Cs Se Se Se Se Se Se Cs Cs", "substrate_atoms": 64, "positions_from_the_learned_potential_A": [[-7.99, 7.99, 6.6], [-0.0, 5.7, 6.7], [-0.01, 2.29, 6.7], [-2.0, 5.99, 8.21], [-2.0, 2.0, 8.2], [-2.0, 3.99, 9.65], [-5.99, 3.99, 9.65], [-3.99, 3.99, 11.06], [-0.0, 3.99, 11.06], [-0.0, 5.99, 12.47], [-0.0, 2.0, 12.47], [-2.0, 5.99, 13.89], [-2.0, 2.0, 13.89], [-2.0, 3.99, 15.3], [-5.99, 3.99, 15.3], [-7.99, 0.0, 16.71], [-7.99, 3.99, 16.71], [-0.0, 5.99, 18.12], [-0.0, 2.0, 18.12], [-2.0, 5.99, 19.53], [-2.0, 2.0, 19.53], [-2.0, 3.99, 20.95], [-5.99, 3.99, 20.95], [-0.0, 0.0, 22.38], [-7.98, 3.99, 22.37], [-0.0, 5.98, 23.79], [-7.99, 2.0, 23.79], [-5.96, 1.92, 25.2], [-2.04, 1.94, 25.2], [-2.31, 4.0, 26.67], [-5.73, 4.01, 26.62], [-0.03, 4.09, 26.6], [-3.99, 3.99, 6.6], [-4.0, 1.71, 6.7], [-4.0, 6.28, 6.7], [-6.0, 2.0, 8.21], [-6.0, 5.99, 8.2], [-6.0, 7.99, 9.65], [-2.0, 7.99, 9.65], [-7.99, 0.0, 11.06], [-3.99, 0.0, 11.06], [-3.99, 2.0, 12.47], [-3.99, 5.99, 12.47], [-5.99, 2.0, 13.89], [-5.99, 5.99, 13.89], [-5.99, 0.0, 15.3], [-2.0, 0.0, 15.3], [-3.99, 3.99, 16.71], [-3.99, 0.0, 16.71], [-3.99, 2.0, 18.12], [-3.99, 5.99, 18.12], [-5.99, 2.0, 19.53], [-5.99, 5.99, 19.53], [-5.99, 0.0, 20.95], [-2.0, 0.0, 20.95], [-4.0, 4.0, 22.36], [-3.99, 0.01, 22.34], [-4.0, 1.99, 23.74], [-4.02, 6.01, 23.74], [-2.06, 6.05, 25.18], [-5.96, 6.11, 25.22], [-6.2, 0.03, 26.77], [-1.73, 7.97, 26.66], [-3.94, 7.96, 27.53], [-1.15, 5.52, 51.0], [-5.15, 0.04, 50.91], [-7.03, 2.9, 50.05], [-3.25, 2.89, 50.05], [-5.14, 4.27, 49.61], [-1.15, 0.29, 48.69], [-7.24, 6.9, 48.2], [-3.06, 6.9, 48.2], [-1.14, 3.87, 47.28], [-5.15, 1.72, 47.08], [-5.14, 5.67, 45.36], [-1.15, 7.88, 45.11], [-3.03, 2.9, 44.29], [-7.25, 2.9, 44.29], [-1.15, 4.27, 43.77], [-5.14, 0.27, 42.89], [-3.26, 6.9, 42.37], [-7.03, 6.9, 42.37], [-5.14, 3.89, 41.55], [-1.15, 1.68, 41.3], [-1.15, 5.67, 39.58], [-5.14, 7.88, 39.33], [-7.03, 2.9, 38.51], [-3.26, 2.9, 38.51], [-5.14, 4.27, 37.99], [-1.15, 0.27, 37.11], [-7.25, 6.9, 36.59], [-3.03, 6.9, 36.59], [-1.15, 3.89, 35.77], [-5.14, 1.68, 35.52], [-5.21, 5.67, 33.93], [-1.28, 7.81, 33.44], [-3.05, 2.88, 32.88], [-7.2, 2.86, 32.77], [-1.14, 4.13, 32.2], [-5.22, 0.32, 31.27], [-3.35, 7.72, 29.86], [-6.89, 6.68, 30.96], [-4.51, 4.11, 29.97], [-0.23, 1.65, 29.53]], "relaxed_positions_A": [[-7.99, 7.99, 6.6], [-0.0, 5.7, 6.7], [-0.01, 2.29, 6.7], [-2.0, 5.99, 8.21], [-2.0, 2.0, 8.2], [-2.0, 3.99, 9.65], [-5.99, 3.99, 9.65], [-3.99, 3.99, 11.06], [0.0, 3.99, 11.06], [0.0, 5.99, 12.47], [0.0, 2.0, 12.47], [-2.0, 5.99, 13.89], [-2.0, 2.0, 13.89], [-2.0, 3.99, 15.3], [-5.99, 3.99, 15.3], [-7.99, 0.0, 16.71], [-7.99, 3.99, 16.71], [0.0, 5.99, 18.12], [0.0, 2.0, 18.12], [-2.0, 5.99, 19.53], [-2.0, 2.0, 19.53], [-2.0, 3.99, 20.95], [-5.99, 3.99, 20.95], [-0.0, 0.0, 22.37], [-7.98, 3.99, 22.37], [0.0, 5.99, 23.8], [-7.99, 2.0, 23.8], [-5.97, 1.92, 25.21], [-2.02, 1.94, 25.22], [-2.32, 4.0, 26.71], [-5.72, 4.0, 26.64], [-0.03, 4.11, 26.69], [-3.99, 3.99, 6.6], [-4.0, 1.71, 6.7], [-4.0, 6.28, 6.7], [-6.0, 2.0, 8.21], [-6.0, 5.99, 8.2], [-6.0, 7.99, 9.65], [-2.0, 7.99, 9.65], [-7.99, 0.0, 11.06], [-3.99, 0.0, 11.06], [-3.99, 2.0, 12.47], [-3.99, 5.99, 12.47], [-5.99, 2.0, 13.89], [-5.99, 5.99, 13.89], [-5.99, 0.0, 15.3], [-2.0, 0.0, 15.3], [-3.99, 3.99, 16.71], [-3.99, 0.0, 16.71], [-3.99, 2.0, 18.12], [-3.99, 5.99, 18.12], [-5.99, 2.0, 19.53], [-5.99, 5.99, 19.53], [-5.99, 0.0, 20.95], [-2.0, 0.0, 20.95], [-4.0, 3.99, 22.36], [-3.99, 0.01, 22.34], [-3.99, 1.99, 23.77], [-4.01, 6.01, 23.75], [-2.04, 6.04, 25.19], [-5.96, 6.1, 25.23], [-6.22, 0.03, 26.79], [-1.71, 7.96, 26.68], [-3.95, 7.96, 27.51], [-1.16, 5.53, 50.99], [-5.16, 0.05, 50.9], [-7.04, 2.91, 50.05], [-3.26, 2.9, 50.04], [-5.15, 4.28, 49.6], [-1.16, 0.29, 48.68], [-7.25, 6.91, 48.2], [-3.06, 6.91, 48.2], [-1.15, 3.88, 47.28], [-5.15, 1.73, 47.08], [-5.15, 5.68, 45.35], [-1.16, 7.89, 45.11], [-3.04, 2.91, 44.29], [-7.26, 2.91, 44.29], [-1.16, 4.27, 43.77], [-5.15, 0.28, 42.89], [-3.27, 6.9, 42.36], [-7.03, 6.9, 42.36], [-5.15, 3.9, 41.54], [-1.16, 1.69, 41.3], [-1.16, 5.68, 39.57], [-5.15, 7.89, 39.33], [-7.03, 2.91, 38.51], [-3.27, 2.91, 38.51], [-5.15, 4.27, 37.99], [-1.16, 0.28, 37.11], [-7.26, 6.9, 36.58], [-3.04, 6.9, 36.58], [-1.16, 3.9, 35.76], [-5.15, 1.69, 35.52], [-5.22, 5.67, 33.91], [-1.28, 7.81, 33.42], [-3.02, 2.9, 32.89], [-7.19, 2.84, 32.8], [-1.1, 4.14, 32.23], [-5.26, 0.31, 31.27], [-3.37, 7.71, 29.87], [-6.9, 6.65, 30.96], [-4.49, 4.1, 29.97], [-0.23, 1.64, 29.55]], "largest_force_eV_per_A": 0.043}, "notes_on_the_results": {"warnings": ["GaAs's bare levels, and so the dipole, are those of its partly filled plane, and may be far from a real surface's. So may the line-up, where the crystals hardly bond.", "The joined cell has rearranged, moving an atom of Ga in GaAs by 1.3 Å and an atom of Se in Cs₂Se₃ by 1.2 Å, and another search could end elsewhere."]}, "run_times": ["structure search with the learned potential PET-MAD and D3 (104 atoms): 297 s on 16 vCPUs (AMD EPYC).", "r²SCAN+rVV10 potentials and edges of a bulk crystal in our DFT code, 2 runs (2 to 10 atoms): 9 to 11 s each on 16 vCPUs (Intel Xeon).", "HSE06 band edges of a bulk crystal in our DFT code, 2 runs (2 to 10 atoms): 11 to 37 s each on 16 vCPUs (Intel Xeon).", "r²SCAN+rVV10 relaxation of a slab in our DFT code, 5 runs (40 to 104 atoms): 49 to 415 s each on 16 vCPUs (AMD EPYC, Intel Xeon).", "r²SCAN+rVV10 single point of a slab in our DFT code, 5 runs (40 to 104 atoms): 54 to 355 s each on 16 vCPUs (AMD EPYC)."]}